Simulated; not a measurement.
{"series": "Paramagnetic pairs with Mn on a site of Ga in wurtzite GaN, at the charge 0", "what_changes": "its partner (a small v is a vacancy)", "about": "These values are gathered from the members' own records, and the series may have further members that aren't given here. A pair of members is compared in the methods that have both. The methods disagree on it if two put it in opposite orders, each by more than any stated margin, and it's otherwise too close to tell if one is within that margin. Signs are counted likewise. A percentage is null where the mean size is within the margin. Agreement between methods doesn't show that they're right.", "quantities": [{"quantity": "the principal hyperfine coupling of ⁶⁹Ga, for the shell and along the axis where it's largest in HSE06, in MHz", "methods_and_checks": ["These are calculated by DFT in VASP, in HSE06, a dielectric-dependent PBE0, r²SCAN and PBEsol, all at HSE06's static structure, with no spin–orbit coupling. Even in the hybrids, a small isotropic part can be off by tens of per cent or more for that reason, as each record's tests on radicals show. Each cell has one k-point. For the same spin density a coupling goes as 1/S. Against measured couplings, HSE06's median error in size was 7% for nuclei other than transition-metal guests' own, which passed our check, and 39% for those, which missed it: d³ and d⁵ ions were too small, and the d⁷ and d⁸ ions of Co, Ni and Cu too large."], "members": [{"member": "Al_Ga, S = 2", "HSE06": 18.8, "DD-PBE0": 19.7, "r²SCAN": 22.9, "PBEsol": 24.1}, {"member": "As_N, S = 2", "HSE06": 18.8, "DD-PBE0": 20.0, "r²SCAN": 22.6, "PBEsol": 25.4}, {"member": "B_Ga, S = 2", "HSE06": 16.6, "DD-PBE0": 17.5, "r²SCAN": 20.2, "PBEsol": 21.5}, {"member": "Be_Ga, S = 3/2", "HSE06": 41.8, "DD-PBE0": 42.2, "r²SCAN": 47.8, "PBEsol": 49.0}, {"member": "Ca_Ga, S = 3/2", "HSE06": 33.1, "DD-PBE0": 33.6, "r²SCAN": 39.4, "PBEsol": 40.5}, {"member": "Cd_Ga, S = 3/2", "HSE06": 34.3, "DD-PBE0": 34.8, "r²SCAN": 40.8, "PBEsol": 41.7}, {"member": "F_i, S = 3/2", "HSE06": 28.6, "DD-PBE0": 28.2, "r²SCAN": 30.6, "PBEsol": 31.1}, {"member": "Ge_Ga, S = 5/2", "HSE06": 10.7, "DD-PBE0": 11.5, "r²SCAN": 12.9, "PBEsol": 15.1}, {"member": "H_i, S = 5/2", "HSE06": 18.9, "DD-PBE0": 20.4, "r²SCAN": 24.4, "PBEsol": 26.4}, {"member": "In_Ga, S = 2", "HSE06": 20.5, "DD-PBE0": 21.5, "r²SCAN": 25.0, "PBEsol": 26.4}, {"member": "Li_Ga, S = 1", "HSE06": 39.3, "DD-PBE0": 37.2, "r²SCAN": 41.6, "PBEsol": 39.6}, {"member": "Li_i, S = 5/2", "HSE06": 13.3, "DD-PBE0": 14.5, "r²SCAN": 17.0, "PBEsol": 19.6}, {"member": "Mg_Ga, S = 3/2", "HSE06": 33.4, "DD-PBE0": 33.8, "r²SCAN": 39.3, "PBEsol": 40.4}, {"member": "N_i, S = 5/2", "note": "another state is lower", "HSE06": 44.4, "DD-PBE0": 45.2, "r²SCAN": 49.5, "PBEsol": 49.8}, {"member": "O_N, S = 5/2", "HSE06": 10.7, "DD-PBE0": 11.5, "r²SCAN": 12.8, "PBEsol": 14.7}, {"member": "P_N, S = 2", "HSE06": 18.6, "DD-PBE0": 19.9, "r²SCAN": 22.4, "PBEsol": 25.3}, {"member": "S_N, S = 5/2", "HSE06": 13.1, "DD-PBE0": 14.1, "r²SCAN": 16.0, "PBEsol": 18.3}, {"member": "Sc_Ga, S = 2", "HSE06": 21.2, "DD-PBE0": 22.2, "r²SCAN": 25.9, "PBEsol": 27.3}, {"member": "Si_Ga, S = 5/2", "HSE06": 10.3, "DD-PBE0": 11.1, "r²SCAN": 12.3, "PBEsol": 14.1}, {"member": "Sn_Ga, S = 5/2", "HSE06": 11.2, "DD-PBE0": 12.1, "r²SCAN": 13.5, "PBEsol": 15.4}, {"member": "Zn_Ga, S = 3/2", "HSE06": 34.6, "DD-PBE0": 34.9, "r²SCAN": 40.7, "PBEsol": 41.5}, {"member": "v_Ga, S = 5/2", "note": "has opposed spins", "HSE06": 30.9, "DD-PBE0": 30.6, "r²SCAN": 35.6, "PBEsol": 35.4}, {"member": "v_N, S = 5/2", "HSE06": 11.4, "DD-PBE0": 12.1, "r²SCAN": 12.8, "PBEsol": 14.6}], "agreement": {"margin": 1.0, "all methods": {"on_each_member's_sign": {"agree": 23, "disagree": 0}, "on_each_pair's_order": {"agree": 223, "disagree": 2, "too_close_to_tell": 28}}, "DD-PBE0 against HSE06": {"on_each_member's_sign": {"agree": 23, "disagree": 0}, "on_each_pair's_order": {"agree": 232, "disagree": 0, "too_close_to_tell": 21}, "mean_difference": 0.613, "mean_absolute_difference_as_percent_of_the_mean_size": 3.7, "mean_absolute_difference_in_changes_between_members_as_percent_of_their_mean_size": 5.6}, "r²SCAN against HSE06": {"on_each_member's_sign": {"agree": 23, "disagree": 0}, "on_each_pair's_order": {"agree": 229, "disagree": 0, "too_close_to_tell": 24}, "mean_difference": 3.98, "mean_absolute_difference_as_percent_of_the_mean_size": 17.1, "mean_absolute_difference_in_changes_between_members_as_percent_of_their_mean_size": 14.9}, "PBEsol against HSE06": {"on_each_member's_sign": {"agree": 23, "disagree": 0}, "on_each_pair's_order": {"agree": 223, "disagree": 2, "too_close_to_tell": 28}, "mean_difference": 5.33, "mean_absolute_difference_as_percent_of_the_mean_size": 23.0, "mean_absolute_difference_in_changes_between_members_as_percent_of_their_mean_size": 16.0}}}, {"quantity": "the principal hyperfine coupling of ¹⁴N, for the shell and along the axis where it's largest in HSE06, in MHz", "methods_and_checks": ["These are calculated by DFT in VASP, in HSE06, a dielectric-dependent PBE0, r²SCAN and PBEsol, all at HSE06's static structure, with no spin–orbit coupling. Even in the hybrids, a small isotropic part can be off by tens of per cent or more for that reason, as each record's tests on radicals show. Each cell has one k-point. For the same spin density a coupling goes as 1/S. Against measured couplings, HSE06's median error in size was 7% for nuclei other than transition-metal guests' own, which passed our check, and 39% for those, which missed it: d³ and d⁵ ions were too small, and the d⁷ and d⁸ ions of Co, Ni and Cu too large."], "members": [{"member": "Al_Ga, S = 2", "HSE06": 3.98, "DD-PBE0": 4.0, "r²SCAN": 5.09, "PBEsol": 3.58}, {"member": "As_N, S = 2", "HSE06": 2.05, "DD-PBE0": 1.86, "r²SCAN": 2.06, "PBEsol": 1.31}, {"member": "B_Ga, S = 2", "HSE06": 3.51, "DD-PBE0": 3.64, "r²SCAN": 4.88, "PBEsol": 3.75}, {"member": "Be_Ga, S = 3/2", "HSE06": -8.97, "DD-PBE0": -7.38, "r²SCAN": -5.85, "PBEsol": -4.36}, {"member": "Ca_Ga, S = 3/2", "HSE06": -8.01, "DD-PBE0": -6.82, "r²SCAN": -5.49, "PBEsol": -4.68}, {"member": "Cd_Ga, S = 3/2", "HSE06": -8.71, "DD-PBE0": -7.35, "r²SCAN": -6.04, "PBEsol": -4.86}, {"member": "F_i, S = 3/2", "HSE06": -8.56, "DD-PBE0": -6.7, "r²SCAN": -4.94, "PBEsol": -3.02}, {"member": "Ge_Ga, S = 5/2", "HSE06": 2.13, "DD-PBE0": 2.22, "r²SCAN": 3.21, "PBEsol": 2.31}, {"member": "H_i, S = 5/2", "HSE06": 6.03, "DD-PBE0": 6.23, "r²SCAN": 7.32, "PBEsol": 7.05}, {"member": "In_Ga, S = 2", "HSE06": 4.95, "DD-PBE0": 4.99, "r²SCAN": 6.23, "PBEsol": 4.69}, {"member": "Li_Ga, S = 1", "HSE06": -8.13, "DD-PBE0": -6.64, "r²SCAN": -4.94, "PBEsol": -4.11}, {"member": "Li_i, S = 5/2", "HSE06": 3.38, "DD-PBE0": 3.53, "r²SCAN": 4.62, "PBEsol": 3.97}, {"member": "Mg_Ga, S = 3/2", "HSE06": -8.62, "DD-PBE0": -7.25, "r²SCAN": -5.78, "PBEsol": -4.71}, {"member": "N_i, S = 5/2", "note": "another state is lower", "HSE06": 18.3, "DD-PBE0": 17.5, "r²SCAN": 21.6, "PBEsol": 14.8}, {"member": "O_N, S = 5/2", "HSE06": 1.49, "DD-PBE0": 1.59, "r²SCAN": 2.62, "PBEsol": 1.65}, {"member": "P_N, S = 2", "HSE06": 1.53, "DD-PBE0": 1.41, "r²SCAN": 1.49, "PBEsol": 1.03}, {"member": "S_N, S = 5/2", "HSE06": 0.94, "DD-PBE0": 1.01, "r²SCAN": 2.06, "PBEsol": 1.0}, {"member": "Sc_Ga, S = 2", "HSE06": 5.54, "DD-PBE0": 5.55, "r²SCAN": 6.72, "PBEsol": 5.08}, {"member": "Si_Ga, S = 5/2", "HSE06": 1.88, "DD-PBE0": 1.99, "r²SCAN": 3.06, "PBEsol": 2.09}, {"member": "Sn_Ga, S = 5/2", "HSE06": 2.51, "DD-PBE0": 2.62, "r²SCAN": 3.7, "PBEsol": 2.9}, {"member": "Zn_Ga, S = 3/2", "HSE06": -9.01, "DD-PBE0": -7.5, "r²SCAN": -6.17, "PBEsol": -4.8}, {"member": "v_Ga, S = 5/2", "note": "has opposed spins", "HSE06": 22.5, "DD-PBE0": 21.3, "r²SCAN": 26.1, "PBEsol": 16.4}, {"member": "v_N, S = 5/2", "HSE06": 2.3, "DD-PBE0": 2.44, "r²SCAN": 2.93, "PBEsol": 3.05}], "agreement": {"margin": 1.0, "all methods": {"on_each_member's_sign": {"agree": 22, "disagree": 0, "too_close_to_tell": 1}, "on_each_pair's_order": {"agree": 193, "disagree": 0, "too_close_to_tell": 60}}, "DD-PBE0 against HSE06": {"on_each_member's_sign": {"agree": 22, "disagree": 0, "too_close_to_tell": 1}, "on_each_pair's_order": {"agree": 200, "disagree": 0, "too_close_to_tell": 53}, "mean_difference": 0.401, "mean_absolute_difference_as_percent_of_the_mean_size": 9.7, "mean_absolute_difference_in_changes_between_members_as_percent_of_their_mean_size": 9.9}, "r²SCAN against HSE06": {"on_each_member's_sign": {"agree": 22, "disagree": 0, "too_close_to_tell": 1}, "on_each_pair's_order": {"agree": 199, "disagree": 0, "too_close_to_tell": 54}, "mean_difference": 1.8, "mean_absolute_difference_as_percent_of_the_mean_size": 29.0, "mean_absolute_difference_in_changes_between_members_as_percent_of_their_mean_size": 14.5}, "PBEsol against HSE06": {"on_each_member's_sign": {"agree": 22, "disagree": 0, "too_close_to_tell": 1}, "on_each_pair's_order": {"agree": 194, "disagree": 0, "too_close_to_tell": 59}, "mean_difference": 0.918, "mean_absolute_difference_as_percent_of_the_mean_size": 31.5, "mean_absolute_difference_in_changes_between_members_as_percent_of_their_mean_size": 33.5}}}]}